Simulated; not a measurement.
{"series": "Thermal ALD from Rh(acac)(cod) and O2", "what_changes": "the film or its face", "about": "These values are gathered from the members' own records, and the series may have further members that aren't given here. A pair of members is compared in the methods that have both. The methods disagree on it if two put it in opposite orders, each by more than any stated margin, and it's otherwise too close to tell if one is within that margin. Signs are counted likewise. A percentage is null where the mean size is within the margin. Agreement between methods doesn't show that they're right.", "quantities": [{"quantity": "the lowest temperature at which the film grows, limited or not, in K", "methods_and_checks": ["Our own mean-field simulations of thermal ALD on one face of the film, every 25 °C from 50 to 650 °C, with rate constants from plane-wave DFT: rev-vdW-DF2's structures and vibrations, and each functional's single points. Doses are 10 Pa of the precursor for 2 s and 100 Pa of each co-reactant for 10 s. optB88-vdW is close kin to rev-vdW-DF2, and RPBE has no dispersion, which can give a molecule a false barrier to landing. The model has only the film's own surface and buries free carbon only where a quantity says so, so it can miss the decomposition that ends a real window. It assumes that by-products never return, so that an uphill cycle can run, that a dose of Si or B limits itself, and that just one layer of a compound film can react in a cycle, and mixes freely. It also assumes that H and a co-reactant's own species don't crowd the precursor's, though in DFT's layers they do. Many windows rest on that, so a note gives rev-vdW-DF2's value with shared crowding where it differs. Each cycle has its own list of steps, whose choice can change a carbon-bearing precursor's growth hundreds of times, and decide whether there is any. A full layer can jam, since a step's products need their whole size in it, which can give a false lack of growth. Growth can be very sensitive to those sizes: making one residue 7% smaller cut one cycle's a hundredfold, and giving fragments that differ only in H their own sizes, in place of one, moved some onsets by over 200 K, in several functionals alike. Growth counts as the film's where it's near its composition, the precursor doesn't go on depositing with its residues, and no one foreign solid stays favoured, with over one atom a nm² of its foreign elements on the face, through all the doses (in unlimited growth, the precursor's) of the last cycle, or of most of the last ones where they swing. One usually is after some dose, so a real film may be impure. Growth doesn't count as self-limited where a longer dose of the precursor, or of a co-reactant with Al or Zn, was found to raise the deposit steeply, to several layers. All four functionals put every checked deposition from a halide, a carbonyl or RuO4 too far uphill, by about half of its enthalpy's mean size, so a lack of growth, or etching, may be false even where they agree. This model missed our pass mark against published processes (70% of each outcome right, and temperatures within 50 K, better than guessing their median and 75% in order). So did an earlier version, whose cases guided its changes. It ran at its own doses, on flat faces, and is fitted to no case, but wasn't built blind to any. Growth counted, self-limited or not, at any temperature that the paper tried, unless one foreign solid stayed favoured. The figures are rev-vdW-DF2's. Its new cases are too few for a pass. Of 6 processes that grew the metal, it grew it in 3, but all of those are just old cases with one more dose. In 6 that grew an oxide or a nitride, it grew no metal, but nothing else either. For 7 precursors, its temperatures of decomposition were a mean 219 K from the published ones (42% of the absolute temperature; +162 K with its sign), or 120 K (23%; +40 K) if their carbon can become graphite, against 85 K for guessing their median. Many of the published ones are only upper bounds, and one is disputed. On the old cases, which are no test of the changes, it grew the metal in 19 of the 24 that did (RPBE in 4, and rev-vdW-DF2 in 2 if every adsorbate crowds every other), and wrongly in 3 of the 11 that didn't. It was off by 78 K (16%; +58 K) in 18 lowest reported temperatures of growth, against 47 K for guessing, and by 267 K (50%; +255 K) in 8 of decomposition, or 126 K (24%; +37 K) with graphite, against 86 K. Temperatures outside 50 to 650 °C count as those ends, and without graphite 9 of the 15 precursors didn't decompose below 650 °C. Most of the processes that grew the metal burn the ligands of Ru, Rh or Ir, and none confirms the model's growth from a chloride, or of a silicide or an aluminide. The model also missed our pass mark on published processes for Co, Cu, Ni, Pt, W and four nitrides, with no silicide or aluminide among them. They were listed beforehand, but the model was then changed after runs on closely related cycles, and a few weren't calculated. In rev-vdW-DF2 it grew the metal in 13 of 15 that did (7 if every adsorbate crowds every other, and 4 in RPBE), though two of those were only a Cu precursor's own decomposition. The count stayed at 13 until more of nitrogen's steps were added, which made it 14, but that came after these results had been seen, so the gain is no test. It grew the metal in just 2 of 12 more that had been set aside as poorer tests. It grew a conducting nitride in 2 of 10 that did, and only from 450 °C. Of 28 that gave an oxide, another nitride or nothing, it wrongly grew the conductor in 11 (4 with that crowding), and nothing in 14. With O₂ or O₃ as the only co-reactant, all 12 processes of Co, Cu, Ni and W really gave oxides, but it gave the metal in 7. It was off by a mean 122 K (23% of the absolute temperature; +89 K with its sign) in 11 lowest reported temperatures of growth, most of all on the nitrides, against 79 K for guessing their median. In 11 temperatures of decomposition, many only bounds and none on Cu or Ni, it was off by 264 K (51%; +264 K), or 135 K (26%; +84 K) with graphite, against 66 K. Those figures count as 650 °C the 2 that didn't grow below that, and the 7 that didn't decompose (1 with graphite)."], "members": [{"member": "Rh(100)", "note": "None up to 923 K in RPBE. With shared crowding, 573 K. At 275 °C rev-vdW-DF2 favours solid C after Rh(acac)(cod), by 0.50 eV an atom; and RhO2 after O2, by 0.46 eV an atom. The model keeps such atoms on top, for another dose to remove, so a real film may be less pure, or that solid. The precursor's carbon has no sink in the model's main runs, so any that stays shuts the face, and limits the growth by assumption. A lack of deposition by the precursor alone, or a window's upper end, is therefore no sign that it's stable. In the other limit, if its carbon can also become graphite with no barrier, which may be too easy, the precursor alone first goes on depositing at 275 °C in rev-vdW-DF2. Only bare C atoms and chains become graphite, so any other fragments can jam the face, and delay that by over 100 K. RhO2 leaves as fast as its vapour pressure in the model allows at 350 to 425 °C in RPBE. That rate is an upper bound, and the pressure can be several powers of ten off, so any etching, onset or end of growth there is unsure. Up to 400 °C the film is etched as RhO2 in only some functionals (375 to 400 °C in RPBE), so that may be their error. At 375 °C that gas's vapour pressure is about 1e-17 Pa in rev-vdW-DF2, 1e-23 Pa in r²SCAN+rVV10, 1e-18 Pa in optB88-vdW and 1e-5 Pa in RPBE. Near or below the simulated amounts of O*, DFT's layers rebuild the face or react, so their saturation is unsure, and a real face may go on reacting.", "rev-vdW-DF2": 423.0, "r²SCAN+rVV10": 448.0, "optB88-vdW": 423.0}, {"member": "Rh(111)", "note": "None up to 923 K in RPBE. With shared crowding, 723 K. The cycles already deposit from 473 K in r²SCAN+rVV10 (solid C), and only the favouring of that solid keeps this from counting. How much of it would form wasn't calculated. At 300 °C rev-vdW-DF2 favours solid C after Rh(acac)(cod), by 0.84 eV an atom; and RhO2 after O2, by 0.40 eV an atom. The model keeps such atoms on top, for another dose to remove, so a real film may be less pure, or that solid. The precursor's carbon has no sink in the model's main runs, so any that stays shuts the face, and limits the growth by assumption. A lack of deposition by the precursor alone, or a window's upper end, is therefore no sign that it's stable. In the other limit, if its carbon can also become graphite with no barrier, which may be too easy, the precursor alone first goes on depositing at 375 °C in rev-vdW-DF2. Only bare C atoms and chains become graphite, so any other fragments can jam the face, and delay that by over 100 K. RhO2 leaves as fast as its vapour pressure in the model allows at 350 to 400 °C in RPBE. That rate is an upper bound, and the pressure can be several powers of ten off, so any etching, onset or end of growth there is unsure. Up to 400 °C the film is etched as RhO2 in only some functionals (375 to 400 °C in RPBE), so that may be their error. At 375 °C that gas's vapour pressure is about 1e-17 Pa in rev-vdW-DF2, 1e-23 Pa in r²SCAN+rVV10, 1e-18 Pa in optB88-vdW and 1e-5 Pa in RPBE.", "rev-vdW-DF2": 448.0, "r²SCAN+rVV10": 498.0, "optB88-vdW": 473.0}, {"member": "Rh(211)", "note": "With shared crowding, 673 K. The cycles already deposit from 473 K in optB88-vdW (solid RhO2), and only the favouring of that solid keeps this from counting. How much of it would form wasn't calculated. At 300 °C rev-vdW-DF2 favours solid C after Rh(acac)(cod), by 1.04 eV an atom; and RhO2 after O2, by 0.44 eV an atom. The model keeps such atoms on top, for another dose to remove, so a real film may be less pure, or that solid. In the model all sites are alike, and each fragment and top has the best place that was found, so on this face every site can act as the step's edge, and the terraces have no paths of their own. As the precursor lands, a ligand already lets go of much of its hold on the metal, so its binding includes that, and its first barriers aren't those of the whole molecule. Whether a search finds such a form is partly chance, and can make similar precursors' binding differ by over 2 eV. The precursor's carbon has no sink in the model's main runs, so any that stays shuts the face, and limits the growth by assumption. A lack of deposition by the precursor alone, or a window's upper end, is therefore no sign that it's stable. In the other limit, if its carbon can also become graphite with no barrier, which may be too easy, the precursor alone first goes on depositing at 275 °C in rev-vdW-DF2. Only bare C atoms and chains become graphite, so any other fragments can jam the face, and delay that by over 100 K. RhO2 leaves as fast as its vapour pressure in the model allows at 350 to 425 °C in RPBE. That rate is an upper bound, and the pressure can be several powers of ten off, so any etching, onset or end of growth there is unsure. Up to 400 °C the film is etched as RhO2 in only some functionals (400 °C in RPBE), so that may be their error. At 400 °C that gas's vapour pressure is about 1e-16 Pa in rev-vdW-DF2, 1e-21 Pa in r²SCAN+rVV10, 1e-17 Pa in optB88-vdW and 1e-4 Pa in RPBE. In rev-vdW-DF2 at 75 to 100, 150 and 325 to 650 °C the cycles leave over 1.5 units of adsorbed oxide on each nm². It's crowded by its footprint, a rough rule on which the growth can depend strongly. Near or below the simulated amounts of O*, DFT's layers rebuild the face or react, so their saturation is unsure, and a real face may go on reacting.", "rev-vdW-DF2": 423.0, "r²SCAN+rVV10": 448.0, "optB88-vdW": 498.0, "RPBE": 548.0}], "agreement": {"margin": 25.0, "all methods but RPBE": {"on_each_member's_sign": {"agree": 3, "disagree": 0}, "on_each_pair's_order": {"agree": 0, "disagree": 0, "too_close_to_tell": 3}}, "all methods": {"on_each_member's_sign": {"agree": 3, "disagree": 0}, "on_each_pair's_order": {"agree": 0, "disagree": 0, "too_close_to_tell": 3}}, "r²SCAN+rVV10 against rev-vdW-DF2": {"on_each_member's_sign": {"agree": 3, "disagree": 0}, "on_each_pair's_order": {"agree": 0, "disagree": 0, "too_close_to_tell": 3}, "mean_difference": 33.3, "mean_absolute_difference_as_percent_of_the_mean_size": 7.7, "mean_absolute_difference_in_changes_between_members_as_percent_of_their_mean_size": null}, "optB88-vdW against rev-vdW-DF2": {"on_each_member's_sign": {"agree": 3, "disagree": 0}, "on_each_pair's_order": {"agree": 0, "disagree": 0, "too_close_to_tell": 3}, "mean_difference": 33.3, "mean_absolute_difference_as_percent_of_the_mean_size": 7.7, "mean_absolute_difference_in_changes_between_members_as_percent_of_their_mean_size": null}}}, {"quantity": "the lowest temperature at which one dose of the precursor by itself leaves a C atom a nm² in broken ligands, in K", "methods_and_checks": ["Our own mean-field simulations of thermal ALD on one face of the film, every 25 °C from 50 to 650 °C, with rate constants from plane-wave DFT: rev-vdW-DF2's structures and vibrations, and each functional's single points. Doses are 10 Pa of the precursor for 2 s and 100 Pa of each co-reactant for 10 s. optB88-vdW is close kin to rev-vdW-DF2, and RPBE has no dispersion, which can give a molecule a false barrier to landing. The model has only the film's own surface and buries free carbon only where a quantity says so, so it can miss the decomposition that ends a real window. It assumes that by-products never return, so that an uphill cycle can run, that a dose of Si or B limits itself, and that just one layer of a compound film can react in a cycle, and mixes freely. It also assumes that H and a co-reactant's own species don't crowd the precursor's, though in DFT's layers they do. Many windows rest on that, so a note gives rev-vdW-DF2's value with shared crowding where it differs. Each cycle has its own list of steps, whose choice can change a carbon-bearing precursor's growth hundreds of times, and decide whether there is any. A full layer can jam, since a step's products need their whole size in it, which can give a false lack of growth. Growth can be very sensitive to those sizes: making one residue 7% smaller cut one cycle's a hundredfold, and giving fragments that differ only in H their own sizes, in place of one, moved some onsets by over 200 K, in several functionals alike. Growth counts as the film's where it's near its composition, the precursor doesn't go on depositing with its residues, and no one foreign solid stays favoured, with over one atom a nm² of its foreign elements on the face, through all the doses (in unlimited growth, the precursor's) of the last cycle, or of most of the last ones where they swing. One usually is after some dose, so a real film may be impure. Growth doesn't count as self-limited where a longer dose of the precursor, or of a co-reactant with Al or Zn, was found to raise the deposit steeply, to several layers. All four functionals put every checked deposition from a halide, a carbonyl or RuO4 too far uphill, by about half of its enthalpy's mean size, so a lack of growth, or etching, may be false even where they agree. This model missed our pass mark against published processes (70% of each outcome right, and temperatures within 50 K, better than guessing their median and 75% in order). So did an earlier version, whose cases guided its changes. It ran at its own doses, on flat faces, and is fitted to no case, but wasn't built blind to any. Growth counted, self-limited or not, at any temperature that the paper tried, unless one foreign solid stayed favoured. The figures are rev-vdW-DF2's. Its new cases are too few for a pass. Of 6 processes that grew the metal, it grew it in 3, but all of those are just old cases with one more dose. In 6 that grew an oxide or a nitride, it grew no metal, but nothing else either. For 7 precursors, its temperatures of decomposition were a mean 219 K from the published ones (42% of the absolute temperature; +162 K with its sign), or 120 K (23%; +40 K) if their carbon can become graphite, against 85 K for guessing their median. Many of the published ones are only upper bounds, and one is disputed. On the old cases, which are no test of the changes, it grew the metal in 19 of the 24 that did (RPBE in 4, and rev-vdW-DF2 in 2 if every adsorbate crowds every other), and wrongly in 3 of the 11 that didn't. It was off by 78 K (16%; +58 K) in 18 lowest reported temperatures of growth, against 47 K for guessing, and by 267 K (50%; +255 K) in 8 of decomposition, or 126 K (24%; +37 K) with graphite, against 86 K. Temperatures outside 50 to 650 °C count as those ends, and without graphite 9 of the 15 precursors didn't decompose below 650 °C. Most of the processes that grew the metal burn the ligands of Ru, Rh or Ir, and none confirms the model's growth from a chloride, or of a silicide or an aluminide. The model also missed our pass mark on published processes for Co, Cu, Ni, Pt, W and four nitrides, with no silicide or aluminide among them. They were listed beforehand, but the model was then changed after runs on closely related cycles, and a few weren't calculated. In rev-vdW-DF2 it grew the metal in 13 of 15 that did (7 if every adsorbate crowds every other, and 4 in RPBE), though two of those were only a Cu precursor's own decomposition. The count stayed at 13 until more of nitrogen's steps were added, which made it 14, but that came after these results had been seen, so the gain is no test. It grew the metal in just 2 of 12 more that had been set aside as poorer tests. It grew a conducting nitride in 2 of 10 that did, and only from 450 °C. Of 28 that gave an oxide, another nitride or nothing, it wrongly grew the conductor in 11 (4 with that crowding), and nothing in 14. With O₂ or O₃ as the only co-reactant, all 12 processes of Co, Cu, Ni and W really gave oxides, but it gave the metal in 7. It was off by a mean 122 K (23% of the absolute temperature; +89 K with its sign) in 11 lowest reported temperatures of growth, most of all on the nitrides, against 79 K for guessing their median. In 11 temperatures of decomposition, many only bounds and none on Cu or Ni, it was off by 264 K (51%; +264 K), or 135 K (26%; +84 K) with graphite, against 66 K. Those figures count as 650 °C the 2 that didn't grow below that, and the 7 that didn't decompose (1 with graphite)."], "members": [{"member": "Rh(100)", "note": "None up to 923 K in RPBE. Perhaps lower in rev-vdW-DF2, r²SCAN+rVV10 and optB88-vdW. The precursor's carbon has no sink in the model's main runs, so any that stays shuts the face, and limits the growth by assumption. A lack of deposition by the precursor alone, or a window's upper end, is therefore no sign that it's stable. In the other limit, if its carbon can also become graphite with no barrier, which may be too easy, the precursor alone first goes on depositing at 275 °C in rev-vdW-DF2. Only bare C atoms and chains become graphite, so any other fragments can jam the face, and delay that by over 100 K. Near or below the simulated amounts of O*, DFT's layers rebuild the face or react, so their saturation is unsure, and a real face may go on reacting.", "rev-vdW-DF2": 323.0, "r²SCAN+rVV10": 323.0, "optB88-vdW": 323.0}, {"member": "Rh(111)", "note": "None up to 923 K in RPBE. Perhaps lower in rev-vdW-DF2, r²SCAN+rVV10 and optB88-vdW. The precursor's carbon has no sink in the model's main runs, so any that stays shuts the face, and limits the growth by assumption. A lack of deposition by the precursor alone, or a window's upper end, is therefore no sign that it's stable. In the other limit, if its carbon can also become graphite with no barrier, which may be too easy, the precursor alone first goes on depositing at 375 °C in rev-vdW-DF2. Only bare C atoms and chains become graphite, so any other fragments can jam the face, and delay that by over 100 K.", "rev-vdW-DF2": 323.0, "r²SCAN+rVV10": 323.0, "optB88-vdW": 323.0}, {"member": "Rh(211)", "note": "Perhaps lower in rev-vdW-DF2, r²SCAN+rVV10, optB88-vdW and RPBE. In the model all sites are alike, and each fragment and top has the best place that was found, so on this face every site can act as the step's edge, and the terraces have no paths of their own. As the precursor lands, a ligand already lets go of much of its hold on the metal, so its binding includes that, and its first barriers aren't those of the whole molecule. Whether a search finds such a form is partly chance, and can make similar precursors' binding differ by over 2 eV. The precursor's carbon has no sink in the model's main runs, so any that stays shuts the face, and limits the growth by assumption. A lack of deposition by the precursor alone, or a window's upper end, is therefore no sign that it's stable. In the other limit, if its carbon can also become graphite with no barrier, which may be too easy, the precursor alone first goes on depositing at 275 °C in rev-vdW-DF2. Only bare C atoms and chains become graphite, so any other fragments can jam the face, and delay that by over 100 K. Near or below the simulated amounts of O*, DFT's layers rebuild the face or react, so their saturation is unsure, and a real face may go on reacting.", "rev-vdW-DF2": 323.0, "r²SCAN+rVV10": 323.0, "optB88-vdW": 323.0, "RPBE": 323.0}], "agreement": {"margin": 25.0, "all methods but RPBE": {"on_each_member's_sign": {"agree": 3, "disagree": 0}, "on_each_pair's_order": {"agree": 0, "disagree": 0, "too_close_to_tell": 3}}, "all methods": {"on_each_member's_sign": {"agree": 3, "disagree": 0}, "on_each_pair's_order": {"agree": 0, "disagree": 0, "too_close_to_tell": 3}}, "r²SCAN+rVV10 against rev-vdW-DF2": {"on_each_member's_sign": {"agree": 3, "disagree": 0}, "on_each_pair's_order": {"agree": 0, "disagree": 0, "too_close_to_tell": 3}, "mean_difference": 0.0, "mean_absolute_difference_as_percent_of_the_mean_size": 0.0, "mean_absolute_difference_in_changes_between_members_as_percent_of_their_mean_size": null}, "optB88-vdW against rev-vdW-DF2": {"on_each_member's_sign": {"agree": 3, "disagree": 0}, "on_each_pair's_order": {"agree": 0, "disagree": 0, "too_close_to_tell": 3}, "mean_difference": 0.0, "mean_absolute_difference_as_percent_of_the_mean_size": 0.0, "mean_absolute_difference_in_changes_between_members_as_percent_of_their_mean_size": null}}}, {"quantity": "the lowest temperature at which the precursor by itself goes on depositing if its carbon can also become graphite with no barrier, in K", "methods_and_checks": ["Our own mean-field simulations of thermal ALD on one face of the film, every 25 °C from 50 to 650 °C, with rate constants from plane-wave DFT: rev-vdW-DF2's structures and vibrations, and each functional's single points. Doses are 10 Pa of the precursor for 2 s and 100 Pa of each co-reactant for 10 s. optB88-vdW is close kin to rev-vdW-DF2, and RPBE has no dispersion, which can give a molecule a false barrier to landing. The model has only the film's own surface and buries free carbon only where a quantity says so, so it can miss the decomposition that ends a real window. It assumes that by-products never return, so that an uphill cycle can run, that a dose of Si or B limits itself, and that just one layer of a compound film can react in a cycle, and mixes freely. It also assumes that H and a co-reactant's own species don't crowd the precursor's, though in DFT's layers they do. Many windows rest on that, so a note gives rev-vdW-DF2's value with shared crowding where it differs. Each cycle has its own list of steps, whose choice can change a carbon-bearing precursor's growth hundreds of times, and decide whether there is any. A full layer can jam, since a step's products need their whole size in it, which can give a false lack of growth. Growth can be very sensitive to those sizes: making one residue 7% smaller cut one cycle's a hundredfold, and giving fragments that differ only in H their own sizes, in place of one, moved some onsets by over 200 K, in several functionals alike. Growth counts as the film's where it's near its composition, the precursor doesn't go on depositing with its residues, and no one foreign solid stays favoured, with over one atom a nm² of its foreign elements on the face, through all the doses (in unlimited growth, the precursor's) of the last cycle, or of most of the last ones where they swing. One usually is after some dose, so a real film may be impure. Growth doesn't count as self-limited where a longer dose of the precursor, or of a co-reactant with Al or Zn, was found to raise the deposit steeply, to several layers. All four functionals put every checked deposition from a halide, a carbonyl or RuO4 too far uphill, by about half of its enthalpy's mean size, so a lack of growth, or etching, may be false even where they agree. This model missed our pass mark against published processes (70% of each outcome right, and temperatures within 50 K, better than guessing their median and 75% in order). So did an earlier version, whose cases guided its changes. It ran at its own doses, on flat faces, and is fitted to no case, but wasn't built blind to any. Growth counted, self-limited or not, at any temperature that the paper tried, unless one foreign solid stayed favoured. The figures are rev-vdW-DF2's. Its new cases are too few for a pass. Of 6 processes that grew the metal, it grew it in 3, but all of those are just old cases with one more dose. In 6 that grew an oxide or a nitride, it grew no metal, but nothing else either. For 7 precursors, its temperatures of decomposition were a mean 219 K from the published ones (42% of the absolute temperature; +162 K with its sign), or 120 K (23%; +40 K) if their carbon can become graphite, against 85 K for guessing their median. Many of the published ones are only upper bounds, and one is disputed. On the old cases, which are no test of the changes, it grew the metal in 19 of the 24 that did (RPBE in 4, and rev-vdW-DF2 in 2 if every adsorbate crowds every other), and wrongly in 3 of the 11 that didn't. It was off by 78 K (16%; +58 K) in 18 lowest reported temperatures of growth, against 47 K for guessing, and by 267 K (50%; +255 K) in 8 of decomposition, or 126 K (24%; +37 K) with graphite, against 86 K. Temperatures outside 50 to 650 °C count as those ends, and without graphite 9 of the 15 precursors didn't decompose below 650 °C. Most of the processes that grew the metal burn the ligands of Ru, Rh or Ir, and none confirms the model's growth from a chloride, or of a silicide or an aluminide. The model also missed our pass mark on published processes for Co, Cu, Ni, Pt, W and four nitrides, with no silicide or aluminide among them. They were listed beforehand, but the model was then changed after runs on closely related cycles, and a few weren't calculated. In rev-vdW-DF2 it grew the metal in 13 of 15 that did (7 if every adsorbate crowds every other, and 4 in RPBE), though two of those were only a Cu precursor's own decomposition. The count stayed at 13 until more of nitrogen's steps were added, which made it 14, but that came after these results had been seen, so the gain is no test. It grew the metal in just 2 of 12 more that had been set aside as poorer tests. It grew a conducting nitride in 2 of 10 that did, and only from 450 °C. Of 28 that gave an oxide, another nitride or nothing, it wrongly grew the conductor in 11 (4 with that crowding), and nothing in 14. With O₂ or O₃ as the only co-reactant, all 12 processes of Co, Cu, Ni and W really gave oxides, but it gave the metal in 7. It was off by a mean 122 K (23% of the absolute temperature; +89 K with its sign) in 11 lowest reported temperatures of growth, most of all on the nitrides, against 79 K for guessing their median. In 11 temperatures of decomposition, many only bounds and none on Cu or Ni, it was off by 264 K (51%; +264 K), or 135 K (26%; +84 K) with graphite, against 66 K. Those figures count as 650 °C the 2 that didn't grow below that, and the 7 that didn't decompose (1 with graphite)."], "members": [{"member": "Rh(100)", "note": "No temperature can be given in RPBE. The precursor's carbon has no sink in the model's main runs, so any that stays shuts the face, and limits the growth by assumption. A lack of deposition by the precursor alone, or a window's upper end, is therefore no sign that it's stable. In the other limit, if its carbon can also become graphite with no barrier, which may be too easy, the precursor alone first goes on depositing at 275 °C in rev-vdW-DF2. Only bare C atoms and chains become graphite, so any other fragments can jam the face, and delay that by over 100 K. Near or below the simulated amounts of O*, DFT's layers rebuild the face or react, so their saturation is unsure, and a real face may go on reacting.", "rev-vdW-DF2": 548.0, "r²SCAN+rVV10": 598.0, "optB88-vdW": 548.0}, {"member": "Rh(111)", "note": "No temperature can be given in RPBE. The precursor's carbon has no sink in the model's main runs, so any that stays shuts the face, and limits the growth by assumption. A lack of deposition by the precursor alone, or a window's upper end, is therefore no sign that it's stable. In the other limit, if its carbon can also become graphite with no barrier, which may be too easy, the precursor alone first goes on depositing at 375 °C in rev-vdW-DF2. Only bare C atoms and chains become graphite, so any other fragments can jam the face, and delay that by over 100 K.", "rev-vdW-DF2": 648.0, "r²SCAN+rVV10": 673.0, "optB88-vdW": 723.0}, {"member": "Rh(211)", "note": "No temperature can be given in RPBE. In the model all sites are alike, and each fragment and top has the best place that was found, so on this face every site can act as the step's edge, and the terraces have no paths of their own. As the precursor lands, a ligand already lets go of much of its hold on the metal, so its binding includes that, and its first barriers aren't those of the whole molecule. Whether a search finds such a form is partly chance, and can make similar precursors' binding differ by over 2 eV. The precursor's carbon has no sink in the model's main runs, so any that stays shuts the face, and limits the growth by assumption. A lack of deposition by the precursor alone, or a window's upper end, is therefore no sign that it's stable. In the other limit, if its carbon can also become graphite with no barrier, which may be too easy, the precursor alone first goes on depositing at 275 °C in rev-vdW-DF2. Only bare C atoms and chains become graphite, so any other fragments can jam the face, and delay that by over 100 K. Near or below the simulated amounts of O*, DFT's layers rebuild the face or react, so their saturation is unsure, and a real face may go on reacting.", "rev-vdW-DF2": 548.0, "r²SCAN+rVV10": 623.0, "optB88-vdW": 523.0}], "agreement": {"margin": 25.0, "all methods": {"on_each_member's_sign": {"agree": 3, "disagree": 0}, "on_each_pair's_order": {"agree": 2, "disagree": 0, "too_close_to_tell": 1}}, "r²SCAN+rVV10 against rev-vdW-DF2": {"on_each_member's_sign": {"agree": 3, "disagree": 0}, "on_each_pair's_order": {"agree": 2, "disagree": 0, "too_close_to_tell": 1}, "mean_difference": 50.0, "mean_absolute_difference_as_percent_of_the_mean_size": 8.6, "mean_absolute_difference_in_changes_between_members_as_percent_of_their_mean_size": 50.0}, "optB88-vdW against rev-vdW-DF2": {"on_each_member's_sign": {"agree": 3, "disagree": 0}, "on_each_pair's_order": {"agree": 2, "disagree": 0, "too_close_to_tell": 1}, "mean_difference": 16.7, "mean_absolute_difference_as_percent_of_the_mean_size": 5.7, "mean_absolute_difference_in_changes_between_members_as_percent_of_their_mean_size": 100.0}}}, {"quantity": "the width of the film's window of self-limited growth up to 400 °C, in K (25 for each temperature in it)", "methods_and_checks": ["Our own mean-field simulations of thermal ALD on one face of the film, every 25 °C from 50 to 650 °C, with rate constants from plane-wave DFT: rev-vdW-DF2's structures and vibrations, and each functional's single points. Doses are 10 Pa of the precursor for 2 s and 100 Pa of each co-reactant for 10 s. optB88-vdW is close kin to rev-vdW-DF2, and RPBE has no dispersion, which can give a molecule a false barrier to landing. The model has only the film's own surface and buries free carbon only where a quantity says so, so it can miss the decomposition that ends a real window. It assumes that by-products never return, so that an uphill cycle can run, that a dose of Si or B limits itself, and that just one layer of a compound film can react in a cycle, and mixes freely. It also assumes that H and a co-reactant's own species don't crowd the precursor's, though in DFT's layers they do. Many windows rest on that, so a note gives rev-vdW-DF2's value with shared crowding where it differs. Each cycle has its own list of steps, whose choice can change a carbon-bearing precursor's growth hundreds of times, and decide whether there is any. A full layer can jam, since a step's products need their whole size in it, which can give a false lack of growth. Growth can be very sensitive to those sizes: making one residue 7% smaller cut one cycle's a hundredfold, and giving fragments that differ only in H their own sizes, in place of one, moved some onsets by over 200 K, in several functionals alike. Growth counts as the film's where it's near its composition, the precursor doesn't go on depositing with its residues, and no one foreign solid stays favoured, with over one atom a nm² of its foreign elements on the face, through all the doses (in unlimited growth, the precursor's) of the last cycle, or of most of the last ones where they swing. One usually is after some dose, so a real film may be impure. Growth doesn't count as self-limited where a longer dose of the precursor, or of a co-reactant with Al or Zn, was found to raise the deposit steeply, to several layers. All four functionals put every checked deposition from a halide, a carbonyl or RuO4 too far uphill, by about half of its enthalpy's mean size, so a lack of growth, or etching, may be false even where they agree. This model missed our pass mark against published processes (70% of each outcome right, and temperatures within 50 K, better than guessing their median and 75% in order). So did an earlier version, whose cases guided its changes. It ran at its own doses, on flat faces, and is fitted to no case, but wasn't built blind to any. Growth counted, self-limited or not, at any temperature that the paper tried, unless one foreign solid stayed favoured. The figures are rev-vdW-DF2's. Its new cases are too few for a pass. Of 6 processes that grew the metal, it grew it in 3, but all of those are just old cases with one more dose. In 6 that grew an oxide or a nitride, it grew no metal, but nothing else either. For 7 precursors, its temperatures of decomposition were a mean 219 K from the published ones (42% of the absolute temperature; +162 K with its sign), or 120 K (23%; +40 K) if their carbon can become graphite, against 85 K for guessing their median. Many of the published ones are only upper bounds, and one is disputed. On the old cases, which are no test of the changes, it grew the metal in 19 of the 24 that did (RPBE in 4, and rev-vdW-DF2 in 2 if every adsorbate crowds every other), and wrongly in 3 of the 11 that didn't. It was off by 78 K (16%; +58 K) in 18 lowest reported temperatures of growth, against 47 K for guessing, and by 267 K (50%; +255 K) in 8 of decomposition, or 126 K (24%; +37 K) with graphite, against 86 K. Temperatures outside 50 to 650 °C count as those ends, and without graphite 9 of the 15 precursors didn't decompose below 650 °C. Most of the processes that grew the metal burn the ligands of Ru, Rh or Ir, and none confirms the model's growth from a chloride, or of a silicide or an aluminide. The model also missed our pass mark on published processes for Co, Cu, Ni, Pt, W and four nitrides, with no silicide or aluminide among them. They were listed beforehand, but the model was then changed after runs on closely related cycles, and a few weren't calculated. In rev-vdW-DF2 it grew the metal in 13 of 15 that did (7 if every adsorbate crowds every other, and 4 in RPBE), though two of those were only a Cu precursor's own decomposition. The count stayed at 13 until more of nitrogen's steps were added, which made it 14, but that came after these results had been seen, so the gain is no test. It grew the metal in just 2 of 12 more that had been set aside as poorer tests. It grew a conducting nitride in 2 of 10 that did, and only from 450 °C. Of 28 that gave an oxide, another nitride or nothing, it wrongly grew the conductor in 11 (4 with that crowding), and nothing in 14. With O₂ or O₃ as the only co-reactant, all 12 processes of Co, Cu, Ni and W really gave oxides, but it gave the metal in 7. It was off by a mean 122 K (23% of the absolute temperature; +89 K with its sign) in 11 lowest reported temperatures of growth, most of all on the nitrides, against 79 K for guessing their median. In 11 temperatures of decomposition, many only bounds and none on Cu or Ni, it was off by 264 K (51%; +264 K), or 135 K (26%; +84 K) with graphite, against 66 K. Those figures count as 650 °C the 2 that didn't grow below that, and the 7 that didn't decompose (1 with graphite)."], "members": [{"member": "Rh(100)", "note": "With shared crowding, 100 K. The precursor's own deposition leaves 125 K of rev-vdW-DF2's window if its carbon can also become graphite with no barrier. At 275 °C rev-vdW-DF2 favours solid C after Rh(acac)(cod), by 0.50 eV an atom; and RhO2 after O2, by 0.46 eV an atom. The model keeps such atoms on top, for another dose to remove, so a real film may be less pure, or that solid. The precursor's carbon has no sink in the model's main runs, so any that stays shuts the face, and limits the growth by assumption. A lack of deposition by the precursor alone, or a window's upper end, is therefore no sign that it's stable. In the other limit, if its carbon can also become graphite with no barrier, which may be too easy, the precursor alone first goes on depositing at 275 °C in rev-vdW-DF2. Only bare C atoms and chains become graphite, so any other fragments can jam the face, and delay that by over 100 K. RhO2 leaves as fast as its vapour pressure in the model allows at 350 to 425 °C in RPBE. That rate is an upper bound, and the pressure can be several powers of ten off, so any etching, onset or end of growth there is unsure. Up to 400 °C the film is etched as RhO2 in only some functionals (375 to 400 °C in RPBE), so that may be their error. At 375 °C that gas's vapour pressure is about 1e-17 Pa in rev-vdW-DF2, 1e-23 Pa in r²SCAN+rVV10, 1e-18 Pa in optB88-vdW and 1e-5 Pa in RPBE. Near or below the simulated amounts of O*, DFT's layers rebuild the face or react, so their saturation is unsure, and a real face may go on reacting.", "rev-vdW-DF2": 275.0, "r²SCAN+rVV10": 250.0, "optB88-vdW": 275.0, "RPBE": 0.0}, {"member": "Rh(111)", "note": "With shared crowding, 0 K. The precursor's own deposition leaves 200 K of rev-vdW-DF2's window if its carbon can also become graphite with no barrier. At 300 °C rev-vdW-DF2 favours solid C after Rh(acac)(cod), by 0.84 eV an atom; and RhO2 after O2, by 0.40 eV an atom. The model keeps such atoms on top, for another dose to remove, so a real film may be less pure, or that solid. The precursor's carbon has no sink in the model's main runs, so any that stays shuts the face, and limits the growth by assumption. A lack of deposition by the precursor alone, or a window's upper end, is therefore no sign that it's stable. In the other limit, if its carbon can also become graphite with no barrier, which may be too easy, the precursor alone first goes on depositing at 375 °C in rev-vdW-DF2. Only bare C atoms and chains become graphite, so any other fragments can jam the face, and delay that by over 100 K. RhO2 leaves as fast as its vapour pressure in the model allows at 350 to 400 °C in RPBE. That rate is an upper bound, and the pressure can be several powers of ten off, so any etching, onset or end of growth there is unsure. Up to 400 °C the film is etched as RhO2 in only some functionals (375 to 400 °C in RPBE), so that may be their error. At 375 °C that gas's vapour pressure is about 1e-17 Pa in rev-vdW-DF2, 1e-23 Pa in r²SCAN+rVV10, 1e-18 Pa in optB88-vdW and 1e-5 Pa in RPBE.", "rev-vdW-DF2": 250.0, "r²SCAN+rVV10": 200.0, "optB88-vdW": 225.0, "RPBE": 0.0}, {"member": "Rh(211)", "note": "With shared crowding, 25 K. The precursor's own deposition leaves 75 K of rev-vdW-DF2's window if its carbon can also become graphite with no barrier. At 300 °C rev-vdW-DF2 favours solid C after Rh(acac)(cod), by 1.04 eV an atom; and RhO2 after O2, by 0.44 eV an atom. The model keeps such atoms on top, for another dose to remove, so a real film may be less pure, or that solid. In the model all sites are alike, and each fragment and top has the best place that was found, so on this face every site can act as the step's edge, and the terraces have no paths of their own. As the precursor lands, a ligand already lets go of much of its hold on the metal, so its binding includes that, and its first barriers aren't those of the whole molecule. Whether a search finds such a form is partly chance, and can make similar precursors' binding differ by over 2 eV. The precursor's carbon has no sink in the model's main runs, so any that stays shuts the face, and limits the growth by assumption. A lack of deposition by the precursor alone, or a window's upper end, is therefore no sign that it's stable. In the other limit, if its carbon can also become graphite with no barrier, which may be too easy, the precursor alone first goes on depositing at 275 °C in rev-vdW-DF2. Only bare C atoms and chains become graphite, so any other fragments can jam the face, and delay that by over 100 K. RhO2 leaves as fast as its vapour pressure in the model allows at 350 to 425 °C in RPBE. That rate is an upper bound, and the pressure can be several powers of ten off, so any etching, onset or end of growth there is unsure. Up to 400 °C the film is etched as RhO2 in only some functionals (400 °C in RPBE), so that may be their error. At 400 °C that gas's vapour pressure is about 1e-16 Pa in rev-vdW-DF2, 1e-21 Pa in r²SCAN+rVV10, 1e-17 Pa in optB88-vdW and 1e-4 Pa in RPBE. In rev-vdW-DF2 at 75 to 100, 150 and 325 to 650 °C the cycles leave over 1.5 units of adsorbed oxide on each nm². It's crowded by its footprint, a rough rule on which the growth can depend strongly. Near or below the simulated amounts of O*, DFT's layers rebuild the face or react, so their saturation is unsure, and a real face may go on reacting.", "rev-vdW-DF2": 225.0, "r²SCAN+rVV10": 250.0, "optB88-vdW": 200.0, "RPBE": 100.0}], "agreement": {"margin": 25.0, "all methods but RPBE": {"on_each_member's_sign": {"agree": 3, "disagree": 0}, "on_each_pair's_order": {"agree": 0, "disagree": 0, "too_close_to_tell": 3}}, "all methods": {"on_each_member's_sign": {"agree": 1, "disagree": 0, "too_close_to_tell": 2}, "on_each_pair's_order": {"agree": 0, "disagree": 1, "too_close_to_tell": 2}}, "r²SCAN+rVV10 against rev-vdW-DF2": {"on_each_member's_sign": {"agree": 3, "disagree": 0}, "on_each_pair's_order": {"agree": 0, "disagree": 0, "too_close_to_tell": 3}, "mean_difference": -16.7, "mean_absolute_difference_as_percent_of_the_mean_size": 13.3, "mean_absolute_difference_in_changes_between_members_as_percent_of_their_mean_size": 150.0}, "optB88-vdW against rev-vdW-DF2": {"on_each_member's_sign": {"agree": 3, "disagree": 0}, "on_each_pair's_order": {"agree": 1, "disagree": 0, "too_close_to_tell": 2}, "mean_difference": -16.7, "mean_absolute_difference_as_percent_of_the_mean_size": 6.7, "mean_absolute_difference_in_changes_between_members_as_percent_of_their_mean_size": 50.0}, "RPBE against rev-vdW-DF2": {"on_each_member's_sign": {"agree": 1, "disagree": 0, "too_close_to_tell": 2}, "on_each_pair's_order": {"agree": 0, "disagree": 1, "too_close_to_tell": 2}, "mean_difference": -217.0, "mean_absolute_difference_as_percent_of_the_mean_size": 86.7, "mean_absolute_difference_in_changes_between_members_as_percent_of_their_mean_size": 300.0}}}]}